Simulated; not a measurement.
{"material": "One layer of boron phosphide on one polar layer of CuInP₂Se₆, in both of its polarities", "series": ["One layer of a semiconductor on one of CuInP₂Se₆: the semiconductor, and with it the polar layer's strain changes", "One layer of boron phosphide on one polar layer: the polar layer, and with it that layer's strain changes"], "method": "Plane-wave PAW DFT in VASP, with static nuclei and a dipole correction, for a free-standing stack. It's relaxed in r²SCAN+rVV10 at 600 eV and 6×6 k-points, and again in each of rev-vdW-DF2 and optB86b-vdW, on that method's own lattice. The cell has 2×2 of the semiconductor, on its own lattice, over 1×1 of the polar layer, which is strained to fit it. Their lattices are 0° apart. HSE06-D3(BJ) gives single points on the r²SCAN+rVV10 structures, at 450 eV and 3×3 k-points. Levels are generalised Kohn–Sham ones, on the mesh and the lines of symmetry, or for HSE06 on its mesh and at the main method's edges and valleys. Spin–orbit coupling is left out unless it's named, and starts with spin were tried in r²SCAN+rVV10. Each layer's type of structure is assumed, and it may never have been made in that form. In each polarity, every registry in which the layers share a threefold axis was roughly relaxed in rev-vdW-DF2, with the semiconductor as it is and turned by 60°, and all methods take the lowest. No lower symmetry was tried. The FFT grids are set by hand, so that compared runs share them, and VASP warns wherever one is under its accurate size.", "definitions": "The binding energy is against the layers alone on the same lattice, per area of one interface, and a spacing is between the facing planes of atoms. The potential's step is the electrostatic potential in the vacuum above less that below, and so is positive where the dipole points up. An electron's vacuum level is that much higher below than above. The polarisation is the dipole per area, which is ε₀ times the step. The moved electrons are those that cross the middle of a gap as the layers are put together. A layer's edge is its highest filled or lowest empty state that lies mostly on its atoms, and is null if under 70% of that state does, if it may be a nearly free state, if the filled and empty bands cross, or if none was among the calculated bands.", "known_errors": ["These junctions weren't checked against measurements. The polar layer's strain moves its band edges, and a real junction would have a moiré in its place.", "These methods' gaps, HSE06's included, are usually under a free layer's quasiparticle gap, so they can close the gap, and move charge across it, where a real junction wouldn't."], "doubts": ["HSE06-D3(BJ)'s energy between the polarities is probably too large. In the first four junctions with Cu it was about twice r²SCAN+rVV10's, and nearly all from D3's pairwise term."], "layers_from_the_bottom": [{"layer": "CuInP₂Se₆", "structure": "of CuInP₂S₆'s type", "r²SCAN+rVV10": {"own_lattice_constant_A": 6.416, "strain_percent": -0.28, "size_of_its_own_step_V": 0.375}}, {"layer": "boron phosphide", "structure": "a flat honeycomb", "r²SCAN+rVV10": {"own_lattice_constant_A": 3.199, "strain_percent": 0.0, "size_of_its_own_step_V": 0.0}}], "polarities": {"its dipole towards the semiconductor, which lies on its side with the Cu": {"binding_energy_meV_per_A2": {"r²SCAN+rVV10": 15.55}, "spacing_A": {"r²SCAN+rVV10": 3.65, "rev-vdW-DF2": 3.56, "optB86b-vdW": 3.55}, "potential's_step_V": {"r²SCAN+rVV10": 0.457, "rev-vdW-DF2": 0.43, "optB86b-vdW": 0.428, "HSE06-D3(BJ)": 0.474}, "electrons_moved_up_to_the_semiconductor_1e12_per_cm2": {"r²SCAN+rVV10": [-3.8]}, "gap_eV": {"r²SCAN+rVV10": 1.044, "rev-vdW-DF2": 0.812, "rev-vdW-DF2 with spin–orbit coupling": 0.815, "optB86b-vdW": 0.839, "HSE06": 1.303}, "valence_and_conduction_edges_against_the_vacuum_above_eV": {"r²SCAN+rVV10": [-5.32, -4.276], "rev-vdW-DF2": [-5.321, -4.509], "rev-vdW-DF2 with spin–orbit coupling": [-5.318, -4.503], "optB86b-vdW": [-5.297, -4.458], "HSE06": [-5.457, -4.154]}, "their_places_in_the_common_cell's_folded_zone": {"r²SCAN+rVV10": ["K, with 10% and 90% on the layers from the bottom", "K, with 9% and 91% on the layers from the bottom"], "rev-vdW-DF2 with spin–orbit coupling": ["K, with 16% and 84% on the layers from the bottom", "Γ, with 98% and 2% on the layers from the bottom"], "HSE06": ["K, with 5% and 95% on the layers from the bottom", "K, with 8% and 92% on the layers from the bottom"]}, "alignment": {"r²SCAN+rVV10": "straddling, with the valence edge on the semiconductor and the conduction edge on the semiconductor", "rev-vdW-DF2": "staggered, with the valence edge on the semiconductor and the conduction edge on the polar layer", "rev-vdW-DF2 with spin–orbit coupling": "staggered, with the valence edge on the semiconductor and the conduction edge on the polar layer", "optB86b-vdW": "staggered, with the valence edge on the semiconductor and the conduction edge on the polar layer", "HSE06": "straddling, with the valence edge on the semiconductor and the conduction edge on the semiconductor"}, "semiconductor's_valence_and_conduction_edges_over_the_polar_layer's_eV": {"r²SCAN+rVV10": [0.207, -0.18], "rev-vdW-DF2": [0.13, 0.046], "rev-vdW-DF2 with spin–orbit coupling": [0.072, 0.039], "optB86b-vdW": [0.122, 0.025], "HSE06": [0.469, -0.276]}, "semiconductor's_edges_against_the_vacuum_below_the_polar_layer_eV": {"r²SCAN+rVV10": [-5.776, -4.732], "rev-vdW-DF2": [-5.751, -4.893], "rev-vdW-DF2 with spin–orbit coupling": [-5.746, -4.892], "optB86b-vdW": [-5.726, -4.861], "HSE06": [-5.931, -4.629]}}, "its dipole away from the semiconductor, which lies on its side without the Cu": {"binding_energy_meV_per_A2": {"r²SCAN+rVV10": 14.18}, "spacing_A": {"r²SCAN+rVV10": 3.7, "rev-vdW-DF2": 3.61, "optB86b-vdW": 3.61}, "potential's_step_V": {"r²SCAN+rVV10": -0.28, "rev-vdW-DF2": -0.192, "optB86b-vdW": -0.195, "HSE06-D3(BJ)": -0.272}, "electrons_moved_up_to_the_semiconductor_1e12_per_cm2": {"r²SCAN+rVV10": [-4.17]}, "gap_eV": {"r²SCAN+rVV10": 0.845, "rev-vdW-DF2": 0.476, "rev-vdW-DF2 with spin–orbit coupling": 0.484, "optB86b-vdW": 0.506, "HSE06": 1.186}, "valence_and_conduction_edges_against_the_vacuum_above_eV": {"r²SCAN+rVV10": [-5.327, -4.482], "rev-vdW-DF2": [-5.324, -4.848], "rev-vdW-DF2 with spin–orbit coupling": [-5.323, -4.84], "optB86b-vdW": [-5.302, -4.796], "HSE06": [-5.461, -4.275]}, "their_places_in_the_common_cell's_folded_zone": {"r²SCAN+rVV10": ["K, with 5% and 95% on the layers from the bottom", "Γ, with 98% and 2% on the layers from the bottom"], "rev-vdW-DF2 with spin–orbit coupling": ["K, with 9% and 91% on the layers from the bottom", "Γ, with 98% and 2% on the layers from the bottom"], "HSE06": ["K, with 4% and 96% on the layers from the bottom", "Γ, with 97% and 3% on the layers from the bottom"]}, "alignment": {"r²SCAN+rVV10": "staggered, with the valence edge on the semiconductor and the conduction edge on the polar layer", "rev-vdW-DF2": "staggered, with the valence edge on the semiconductor and the conduction edge on the polar layer", "rev-vdW-DF2 with spin–orbit coupling": "staggered, with the valence edge on the semiconductor and the conduction edge on the polar layer", "optB86b-vdW": "staggered, with the valence edge on the semiconductor and the conduction edge on the polar layer", "HSE06": "staggered, with the valence edge on the semiconductor and the conduction edge on the polar layer"}, "semiconductor's_valence_and_conduction_edges_over_the_polar_layer's_eV": {"r²SCAN+rVV10": [0.527, 0.256], "rev-vdW-DF2": [0.398, 0.456], "rev-vdW-DF2 with spin–orbit coupling": [0.337, 0.447], "optB86b-vdW": [0.386, 0.432], "HSE06": [0.802, 0.167]}, "semiconductor's_edges_against_the_vacuum_below_the_polar_layer_eV": {"r²SCAN+rVV10": [-5.047, -3.946], "rev-vdW-DF2": [-5.132, -4.201], "rev-vdW-DF2 with spin–orbit coupling": [-5.133, -4.202], "optB86b-vdW": [-5.107, -4.169], "HSE06": [-5.188, -3.835]}}}, "changes_as_the_dipole_turns_towards_the_semiconductor": {"energy_meV_per_A2": {"r²SCAN+rVV10": -1.37, "rev-vdW-DF2": -1.38, "optB86b-vdW": -1.4, "HSE06-D3(BJ)": -2.74}, "methods_agree_on_the_lower_polarity": "yes", "potential's_step_V": {"r²SCAN+rVV10": 0.736, "rev-vdW-DF2": 0.622, "optB86b-vdW": 0.623, "HSE06-D3(BJ)": 0.747}, "mean_electrostatic_potential_at_the_semiconductor's_atoms_over_the_polar_layer's_V": {"r²SCAN+rVV10": 0.361, "rev-vdW-DF2": 0.297, "rev-vdW-DF2 with spin–orbit coupling": 0.295, "optB86b-vdW": 0.298, "HSE06": 0.37}, "semiconductor's_valence_edge_over_the_polar_layer's_eV": {"r²SCAN+rVV10": -0.321, "rev-vdW-DF2": -0.269, "rev-vdW-DF2 with spin–orbit coupling": -0.265, "optB86b-vdW": -0.264, "HSE06": -0.333, "methods_agree_on_the_sign": "yes"}, "semiconductor's_conduction_edge_over_the_polar_layer's_eV": {"r²SCAN+rVV10": -0.436, "rev-vdW-DF2": -0.41, "rev-vdW-DF2 with spin–orbit coupling": -0.408, "optB86b-vdW": -0.407, "HSE06": -0.444, "methods_agree_on_the_sign": "yes"}}, "r²SCAN+rVV10_structure_with_the_dipole_towards_the_semiconductor": {"cell_A": [[5.5403, -3.1987, 0.0], [5.5403, 3.1987, 0.0], [0.0, 0.0, 21.0]], "fractional_positions": {"Cu": "0.0000 0.0000 0.4789", "In": "0.3333 0.3333 0.3996", "P": "0.6667 0.6667 0.4640; 0.6667 0.6667 0.3569; 0.6667 0.6667 0.6696; 0.6667 0.1670 0.6706; 0.1663 0.6667 0.6706; 0.1670 0.1663 0.6706", "Se": "0.6345 0.0109 0.4967; 0.3265 0.9816 0.3294; 0.3546 0.6345 0.4967; 0.6918 0.3265 0.3294; 0.0109 0.3546 0.4967; 0.9816 0.6918 0.3294", "B": "0.8333 0.8334 0.6705; 0.8334 0.3333 0.6705; 0.3333 0.8333 0.6705; 0.3333 0.3333 0.6703"}}, "run_times": ["r²SCAN+rVV10 relaxation in VASP, 2 runs (2 atoms): 28 to 56 s each on 8 vCPUs (AMD EPYC).", "r²SCAN+rVV10 relaxation in VASP, 3 runs (10 atoms): 794 to 1,671 s each on 16 vCPUs (AMD EPYC).", "rev-vdW-DF2 relaxation in VASP (2 atoms): 58 s on 8 vCPUs (AMD EPYC).", "rev-vdW-DF2 relaxation in VASP, 16 runs (10 to 18 atoms): 204 to 786 s each on 16 vCPUs (AMD EPYC, Intel Xeon).", "r²SCAN+rVV10 relaxation in VASP, 2 runs (18 atoms): 552 to 884 s each on 32 vCPUs (AMD EPYC).", "r²SCAN+rVV10 single point and bands in VASP, 2 runs (18 atoms): 665 to 934 s each on 32 vCPUs (AMD EPYC, Intel Xeon).", "r²SCAN+rVV10 single points in VASP (8 atoms): 436 s on 16 vCPUs (AMD EPYC).", "rev-vdW-DF2 single point and bands in VASP, 2 runs (18 atoms): 336 to 965 s each on 32 vCPUs (AMD EPYC, Intel Xeon).", "rev-vdW-DF2 single point and bands with spin–orbit coupling in VASP, 2 runs (18 atoms): 1,964 to 2,982 s each on 32 vCPUs (AMD EPYC).", "rev-vdW-DF2 single points in VASP (8 atoms): 361 s on 8 vCPUs (AMD EPYC).", "optB86b-vdW relaxation in VASP (2 atoms): 38 s on 8 vCPUs (AMD EPYC).", "optB86b-vdW relaxation in VASP, 4 runs (10 to 18 atoms): 339 to 887 s each on 16 vCPUs (AMD EPYC).", "optB86b-vdW single point and bands in VASP, 2 runs (18 atoms): 230 to 344 s each on 32 vCPUs (AMD EPYC).", "optB86b-vdW single points in VASP (8 atoms): 497 s on 8 vCPUs (AMD EPYC).", "r²SCAN+rVV10 single points with spin in VASP, 2 runs (18 atoms): 758 to 1,134 s each on 32 vCPUs (Intel Xeon).", "r²SCAN+rVV10 single points of the layers, together and alone, in VASP, 2 runs (18 atoms): 519 to 579 s each on 32 vCPUs (AMD EPYC, Intel Xeon).", "HSE06-D3(BJ) single point in VASP, 2 runs (18 atoms): 343 to 421 s each on 32 vCPUs (AMD EPYC, Intel Xeon)."]}